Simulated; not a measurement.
{"formula": "SrAl2P2", "space_group": "P6_3/mmc", "property": "lattice thermal conductivity", "of": {"temperature_K": 300}, "method": {"name": "the phonons' Boltzmann equation with three-phonon, four-phonon and isotope scattering, and wave-like tunnelling between branches, on forces from r²SCAN", "program": "The DFT code, phono3py 4.13 and FourPhonon 1.3, with our own scripts for the force constants", "known_error": "In our test of r²SCAN near 300 K on 44 crystals that are bonded in three dimensions, it lay typically 13% above single crystals' measured values and 50% above polycrystals', and one in ten was off by a factor of 2."}, "notes": ["The conductivity is a mean over directions, for the perfect lattice as it is at 0 K, whether or not that survives to this temperature.", "The force constants were fitted to the forces in 68 randomly displaced supercells, with Born charges found by perturbation theory with r²SCAN.", "The strongest bonds set the cubic forces' share, which says little of a loosely held atom.", "The carriers' medians are weighted by the heat that each mode carries, and that of the free path needn't be the product of the other two. These medians follow whichever modes still carry the heat, so more scattering can raise them.", "Branches are counted from the lowest at each wavevector.", "The phonons' mesh has 867 wavevectors, and a listed mode's share of the heat is that of all its equivalent wavevectors together. The modes nearest Γ also stand for the longer waves that the mesh misses, so their shares, and those of the lowest frequencies, depend on the mesh.", "Tunnelling between branches is in the conductivity, and is left out of the shares of the heat and of the medians.", "The grains' walls are taken to scatter every phonon. The values by axis within one grain include tunnelling.", "The crystal is taken as perfectly ordered, and any mixing of its elements on one kind of site, as in a solid solution, would usually lower the conductivity, and greatly if their masses differ widely.", "Wavevectors q are in the reciprocal axes of the conventional cell."], "caution": "Some of these results are doubtful; see the notes after them.", "structure": {"cell": {"a": 3.903, "c": 17.29}, "sites": [["Sr", "2a", 0, 0, 0], ["Al", "4f", "1/3", "2/3", 0.1752], ["P", "4f", "1/3", "2/3", 0.6193]], "relaxed_in": "r²SCAN", "starting_structure": "a guess, made by putting other elements into another crystal's structure, and relaxing or resizing it with learned potentials"}, "values": {"conductivity_W_per_m_K": 12, "conductivity_by_axis_W_per_m_K": {"a": 13, "b": 13, "c": 8.8}, "isotopically_pure_conductivity_W_per_m_K": 12, "conductivity_in_100_nm_grains_W_per_m_K": 6.6, "conductivity_by_axis_within_one_100_nm_grain_W_per_m_K": {"a": 8.2, "b": 8.2, "c": 3.4}, "frequency_below_which_heat_is_carried_in_100_nm_grains_cm-1": {"50%": 120, "90%": 268}, "percent_of_heat_by_the_lowest_three_branches_in_100_nm_grains": 29, "lattice_thermal_diffusivity_mm2_per_s": 7.2, "isochoric_heat_capacity_MJ_per_m3_K": 1.6, "heat_carriers": {"median_free_path_nm": 57, "median_speed_km_per_s": 3.2, "median_lifetime_ps": 17, "percent_of_heat_capacity_that_carries_half_the_heat": 1.4}, "frequency_below_which_heat_is_carried_cm-1": {"50%": 75, "90%": 199}, "percent_of_heat_by_frequency_cm-1": {"0 to 50": 33, "50 to 100": 28, "100 to 150": 14, "150 to 200": 15, "200 to 250": 3, "250 to 300": 2, "over 300": 4}, "percent_of_heat_by_branch": {"1": 14, "2": 17, "3": 18, "4": 6, "5": 10, "6": 6, "7 to 30": 29}, "modes_that_carry_the_most_heat": [{"branch": 3, "at": "q = (0, 0, 1/3)", "equivalent_wavevectors": 2, "frequency_cm-1": 44, "speed_km_per_s": 6.8, "lifetime_ps": 170, "percent_of_heat": 6.2}, {"branch": 3, "at": "q = (1/17, 0, 0)", "equivalent_wavevectors": 6, "frequency_cm-1": 39, "speed_km_per_s": 6.5, "lifetime_ps": 74, "percent_of_heat": 5.8}, {"branch": 2, "at": "q = (1/17, 0, 1/3)", "equivalent_wavevectors": 12, "frequency_cm-1": 36, "speed_km_per_s": 3.9, "lifetime_ps": 96, "percent_of_heat": 5.4}, {"branch": 2, "at": "q = (1/17, 0, 0)", "equivalent_wavevectors": 6, "frequency_cm-1": 23, "speed_km_per_s": 3.9, "lifetime_ps": 130, "percent_of_heat": 3.6}, {"branch": 5, "at": "q = (1/17, 0, 1/3)", "equivalent_wavevectors": 12, "frequency_cm-1": 56, "speed_km_per_s": 5.5, "lifetime_ps": 27, "percent_of_heat": 3.0}, {"branch": 1, "at": "q = (1/17, 0, 1/3)", "equivalent_wavevectors": 12, "frequency_cm-1": 34, "speed_km_per_s": 3.7, "lifetime_ps": 54, "percent_of_heat": 2.7}, {"branch": 1, "at": "q = (1/17, 1/17, 1/3)", "equivalent_wavevectors": 12, "frequency_cm-1": 45, "speed_km_per_s": 3.3, "lifetime_ps": 74, "percent_of_heat": 2.3}, {"branch": 1, "at": "q = (1/17, 0, 0)", "equivalent_wavevectors": 6, "frequency_cm-1": 22, "speed_km_per_s": 3.7, "lifetime_ps": 60, "percent_of_heat": 1.6}], "heat_capacity_weighted_anharmonic_linewidth_percent_of_frequency": 0.82, "cubic_forces_at_classical_thermal_displacements_percent_of_harmonic": 17, "four_phonon_percent_of_heat_carrying_phonons_scattering": 5, "tunnelling_percent_of_conductivity": 1}, "ground_state": {"method": "r²SCAN", "program": "dft", "energy_above_hull_meV_per_atom": 52, "magnetic_order": "none"}, "notes_on_the_results": {"notes": ["The conductivity would be 5% higher without four-phonon scattering, and 2% lower in the relaxation-time approximation.", "Our own correction for the longest sound waves, which phono3py's mesh samples poorly, gives 13% of the conductivity.", "By the fitted force constants, the lowest optical mode at Γ is 57 cm⁻¹, moving the atoms mostly perpendicular to c, with 62% of its kinetic energy on Sr, 22% on P and 16% on Al; and the lowest mode of the waves that double the cell, at A, is 36 cm⁻¹, moving the atoms mostly perpendicular to c, with 48% of its kinetic energy on Sr, 28% on P and 24% on Al. Under 40 cm⁻¹ the fit can be off by tens of cm⁻¹, and can hide a weak instability. A mode can be low because its atoms are heavy, so these shares needn't show which atom is held most loosely.", "A separate calculation of its harmonic spectrum, by frozen waves, found no imaginary mode at its own wavevectors.", "The remaining notes are on the crystal's structure and ground state.", "In r²SCAN, a gap as narrow as this crystal's is often half the real one, or less."]}, "run_times": {"this_property": ["Drawing of randomly displaced supercells: 1 s on 4 vCPUs (AMD EPYC).", "r²SCAN single point, 72 runs: from 9 s (30 atoms, 32 k-points) to 34 s (50 atoms, 36 k-points) on 16 vCPUs (AMD EPYC), summing to 23 min.", "r²SCAN DFPT permittivity and Born charges with their ground state (10 atoms, 98 k-points, 363-point k-mesh for the density and further k-points of its own for the field's response): 25 s on 16 vCPUs (AMD EPYC).", "phono3py and FourPhonon, phonon Boltzmann transport with three-phonon scattering and randomly sampled four-phonon processes, after a fit of force constants to given forces (10 atoms, 867 three-phonon q-points): 2.4 min on 16 vCPUs (AMD EPYC).", "Together these used 6.8 vCPU-hours."]}}